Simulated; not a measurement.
{"property": "local vibrational modes of a defect", "host": "silicon", "formula": "Si", "defect": "B on a site of Si paired with Sb on a site of Si", "symbol": "B_Si–Sb_Si", "charge": "0", "space_group_of_the_host": "Fd-3m", "series": ["Local modes of B on a site of Si paired with another defect, in silicon", "Local modes of B_Si–Sb_Si in silicon, by charge", "Local modes of B_Si–Sb_Si(0) across hosts"], "method": "Every value is calculated by DFT, and not measured, in the plane-wave PAW program VASP 6.6.1, and is in the meta-GGA r²SCAN unless it's under another method's name. The cell has 216 sites, on the lattice of r²SCAN in our DFT code, with one mean-value k-point, a cutoff of 500 eV and the PAW files B_GW, Sb_GW and Si. Each run began with a rough one in PBEsol. The form and spin that it starts from were the lowest at this charge in HSE06, in a search of many sites, shapes and spins in our DFT code, on an earlier build, in which this charge is stable for some Fermi levels. That leaves out states whose carrier spreads into the host's bands. Such a search misses a lower form in about 4% of cases. r²SCAN relaxed that start, and moved the light atom (B#1) by ±0.02 Å along three axes. The other force constants began as the perfect supercell's in r²SCAN, with guessed springs for new bonds. Those that a local mode needs were then calculated, by further moves along it, until at least 95% of it lay along calculated moves. That analysis is by our own code. To compare methods, r²SCAN, the screened hybrid HSE06 and the GGAs PBEsol and RPBE were each set to relax the defect in a cell of 64 sites with one k-point, and to move it there along the highest of those modes, up to three (only the highest of a degenerate set), allowing for a small change in their shape. All keep that one lattice. Each method's own would change its values. There is no dispersion term, spin–orbit coupling, temperature or zero-point expansion of the lattice.", "lab_check": "For modes of heavier atoms, r²SCAN passed a check against 45 measured lines in semiconductors, with none in an oxide. It found no mode for one. Its harmonic values of the rest were 2.0% off on average and 9% at worst, and its changes between defects in one host were 8% off, with the right sign in 269 of the 270 that were over 3%. HSE06 was about 2% off, and PBEsol and RPBE 3 to 4% too low. Over both H and heavier atoms, 45 isotope shifts were 4.6% off. Most of the measured lines were read in abstracts, reviews and tables, and no mode in a gap of the host's bands was among them.", "known_error": "In four defects in silicon, a 2×2×2 k-mesh changed the local modes in this cell by at most 1.3%. But it changed the two of H beside Pt by 6% and 25%, and H beside Ag didn't converge on it, so a defect with a deep level and a soft bond can be much further off. Harder PAW files at 950 eV changed 115 defects' modes by 0.5% on average and 7% at most. Moving every atom changed three defects' by at most 0.2%. A mode near a band's edge can count as local in one cell and not in another, and one can be missed if it's weakly localised, above all in a gap, or if it lies mostly on a displaced neighbour. Under 1,000 cm⁻¹ HSE06's values, which come from its forces, are now and then rough. ", "definitions": "A local mode here lies outside the perfect crystal's phonon bands (over 1% above their top, or in a gap and 2.5% clear of them), and has at least 30% of its kinetic energy on the light atoms and their neighbours. The defect's other atoms may have modes of their own, which are given apart, and only where they were calculated and lie over 2% above the bands. The point group is that of the atoms within about 3 Å of the defect, to 0.05 Å. Modes that it makes degenerate are given as one, at their mean, since the cell's shape and its k-points can split them, and can lower the point group too. Wavenumbers are harmonic unless they're called anharmonic, and are for each element's commonest isotope. Whether a mode shows in infrared absorption or Raman scattering isn't calculated. A light atom's force constants and own wavenumbers are with every other atom held, along its three principal axes, and aren't lines of a spectrum. Its quartiles are those of the wavenumbers among which its kinetic energy along that axis is shared once all atoms move. Inside the host's bands these are rough, since they rest mostly on the perfect crystal's force constants, and are no sharp lines. A small v is a vacancy.", "structure_in_r²SCAN": {"shape": "One Sb lies on a 4-fold site of Si, with 1 B at 2.31 Å and 3 Si at 2.58 Å. One B lies on a 4-fold site of Si, with 3 Si at 2.08 Å and 1 Sb at 2.31 Å. Those two atoms are 2.31 Å apart.", "point_group": "C3v", "atoms_Å": {"B#1": "0.000 0.000 0.000", "Si#2": "1.138 1.138 1.312", "Si#3": "1.136 -1.312 -1.139", "Si#4": "-1.312 1.136 -1.139", "Sb#5": "-1.337 -1.337 1.335"}, "largest_force_left_eV/Å": 0.007}, "electrons_in_r²SCAN": {"net_spin_μB": 0, "least_gap_within_one_spin_at_the_k_point_eV": 1.1, "energies_of_other_net_spins_above_it_unrelaxed_with_64_sites_and_one_k_point_eV": {"2 μB": 1.28}}, "top_of_the_host's_phonon_bands_in_r²SCAN": "519 cm⁻¹, from the force constants of a perfect cell of 216 sites.", "local_modes": [{"r²SCAN_wavenumber_cm⁻¹": 637, "degeneracy": 2, "split_in_this_cell_into_cm⁻¹": [637, 637], "lies": "23% above the host's phonon bands", "shares_of_its_kinetic_energy": {"B#1": 0.8, "Si#3": 0.06, "Si#4": 0.06, "Si#2": 0.06}, "isotopes_in_r²SCAN": [{"change": "¹⁰B in place of ¹¹B at B#1", "wavenumber_cm⁻¹": 662, "shift_cm⁻¹": 24.9}], "by_method_with_64_sites_and_one_k_point_cm⁻¹": {"r²SCAN": 642, "HSE06": 655, "PBEsol": 643, "RPBE": 643}, "methods'_range_as_%_of_their_mean": 2.0}, {"r²SCAN_wavenumber_cm⁻¹": 539, "degeneracy": 1, "lies": "4% above the host's phonon bands", "shares_of_its_kinetic_energy": {"B#1": 0.72, "Si#3": 0.06, "Si#4": 0.06, "Si#2": 0.06}, "moves_for_a_longest_of_1": {"B#1": "0.58 0.58 -0.57", "Si#2": "-0.13 -0.13 -0.02", "Si#3": "-0.13 0.02 0.13", "Si#4": "0.02 -0.13 0.13"}, "changes_of_bonds_with_those_moves": {"B#1–Si#3": -0.42, "B#1–Si#4": -0.42, "B#1–Si#2": -0.42, "B#1–Sb#5": 1.04}, "direction_of_B#1's_move": "0° from a ⟨111⟩ direction", "isotopes_in_r²SCAN": [{"change": "¹⁰B in place of ¹¹B at B#1", "wavenumber_cm⁻¹": 559, "shift_cm⁻¹": 19.8}], "note": "In a cell of 64 sites with one k-point it changed its shape, or by over 6%, so its value is less sure, and the methods aren't compared on it."}], "light_atoms_in_r²SCAN": [{"atom": "B#1", "neighbours_Å": {"Si#3": 2.076, "Si#4": 2.076, "Si#2": 2.076, "Sb#5": 2.315}, "principal_axes": [{"axis": "-0.01 -0.70 -0.72", "force_constant_eV/Å²": 13.8, "own_wavenumber_cm⁻¹": 584, "quartiles_cm⁻¹": [640, 640, 640]}, {"axis": "0.82 -0.42 0.39", "force_constant_eV/Å²": 13.8, "own_wavenumber_cm⁻¹": 584, "quartiles_cm⁻¹": [640, 640, 640]}, {"axis": "-0.58 -0.58 0.58", "force_constant_eV/Å²": 10.2, "own_wavenumber_cm⁻¹": 502, "quartiles_cm⁻¹": [510, 540, 540]}]}], "bonds_by_method_with_64_sites_and_one_k_point_Å": {"mean from B#1 to Si#3, Si#4 and Si#2": {"r²SCAN": 2.078, "HSE06": 2.076, "PBEsol": 2.068, "RPBE": 2.073}}, "host_crystal": {"primitive_cell_Å": ["0.0000 2.7221 -2.7221", "-2.7221 -2.7221 0.0000", "0.0000 2.7221 2.7221"], "supercell_matrices": {"216 sites": [[-3, -6, -3], [-3, 0, 3], [-3, 0, -3]], "64 sites": [[-2, -4, -2], [-2, 0, 2], [-2, 0, -2]]}}, "run_times": ["r²SCAN relaxation, force constants and local modes, in VASP, in the main cell (216 atoms): 4,466 s on 32 vCPUs (Intel Xeon).", "r²SCAN relaxation and displacements, in VASP, in the small cell (64 atoms): 242 s on 16 vCPUs (Intel Xeon).", "HSE06 relaxation and displacements, in VASP, in the small cell (64 atoms): 428 s on 16 vCPUs (AMD EPYC).", "PBEsol relaxation and displacements, in VASP, in the small cell (64 atoms): 84 s on 16 vCPUs (AMD EPYC).", "RPBE relaxation and displacements, in VASP, in the small cell (64 atoms): 89 s on 16 vCPUs (AMD EPYC).", "r²SCAN single point at another spin, in VASP, in the small cell (64 atoms): 50 s on 16 vCPUs (Intel Xeon)."]}